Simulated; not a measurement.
{"subject": "Diffusion of H as an interstitial along the coincidence interface of RuAl(110) with N-terminated TiN(111)", "series": ["Interstitials diffusing along the coincidence interface of RuAl(110) with N-terminated TiN(111), in which the moving element changes", "Diffusion of H as an interstitial along interfaces of RuAl (CsCl type), in which the liner or cap changes"], "method": "Plane-wave PAW r²SCAN, at a cutoff of 510 eV, with no spin–orbit coupling, zero-point energy, tunnelling or entropy. The periodic cell has 303 sites and one defect, 8.9 Å from its images. Its size is fixed, as are the atoms at its second interface, 12.1 Å away through the RuAl and 8.9 Å on the other side. The perfect crystal's cell has 128 sites, and meshes that are about as dense. A learned potential proposed the defect's forms and the hops between them, some of several atoms at once, from 4.5 Å into the RuAl, where heights are negative, to 1.0 Å beyond the interface. The guest wasn't tried on the sites of the TiN or inside that, where it may lie lower. An optimiser of ours then relaxed on r²SCAN's forces the forms that might be lowest, and the forms and saddles of the lowest routes, aiming at 0.03 eV/Å, on 3 k-points and with a Gaussian smearing of 0.25 eV. Those runs had no spin. Hops in which atoms pass from site to site in a ring round the cell, or that take an antisite about half its width from the rest of the defect, were left out. Each relaxed hop was traced from end to end, in steps that move no atom by more than about 0.7 Å, so a short one may have no points but its ends and its top. No frequencies were calculated. Each energy is a single point on 18 k-points, with a search for lower electronic states, extrapolated from a smearing of 0.15 eV. There the program solves a few k-points and interpolates to the rest, and the search's trials take a coarser mesh. The other methods are such single points on r²SCAN's deciding structures, on 18 k-points, scaled to their own volume of RuAl: PBEsol (480 eV, lengths × 0.9975) and RPBE (480 eV, lengths × 1.0131). Lengths, charges and moments are r²SCAN's. A route is a chain of hops that carries H on without end, at least partly along the named direction, and its migration barrier is its highest point over that defect's lowest form. Each migration barrier counts from the lowest state in its own cell, so where the interface binds the mover it can have a higher one than the crystal and still carry more.", "known_errors": "In random cases without a gap, a second search, twice as hard and on another potential, changed the easiest direction's value by 0.03 eV on average (2% of the mean value), and by over 0.1 eV in 4 of 32, and the other direction's by 0.02 eV on average (1% of the mean value), and by over 0.1 eV in 3 of 32. In tests, mostly of metals' grain boundaries, a new search in a cell of about twice the area changed the easiest direction's value by 0.15 eV on average (8% of the mean value), and by over 0.1 eV in 7 of 12, and the other direction's by 0.13 eV on average (6% of the mean value), and by over 0.1 eV in 3 of 11. One ordered boundary or interface at 0 K isn't a real one, which is more disordered and has many routes.", "lab_check": "This sort missed its lab check, of activation energies along wires' interfaces. Differences between liners or caps were off by 0.39 eV, or 128% of their measured size. Real liners and caps are often amorphous, and ours are crystals.", "clean_interface": {"method": "r²SCAN", "surface_cells_of_wire_and_partner": [13, 21], "angle_between_their_shortest_lattice_vectors_deg": 11.3, "wire_strain_percent": 0, "partner_principal_strains_percent": [1.7, -1.2], "wire_thickness_A": 12.1, "partner_thickness_A": 8.9, "wire_atoms_in_a_full_layer": 26, "wire_atoms_added_at_the_interface": 0, "wires_outer_layers": [{"atoms": 26, "spacing_from_the_partners_first_layer_A": 1.68}], "pairs_across_the_interface": {"Al-N": {"shortest_A": 1.88, "within_2.3_A": {"pairs_per_nm2": 9.2, "mean_A": 2.01}}, "Al-Ti": {"shortest_A": 2.77, "within_3.37_A": {"pairs_per_nm2": 12.8, "mean_A": 3.13}}, "Ru-N": {"shortest_A": 1.94, "within_2.6_A": {"pairs_per_nm2": 14.1, "mean_A": 2.15}}, "Ru-Ti": {"shortest_A": 2.65, "within_3.67_A": {"pairs_per_nm2": 20.2, "mean_A": 3.22}}}, "work_of_separation_J_m2": 2.64, "work_of_parting_one_layer_within_the_wire_J_m2": 4.56, "found_by": "learned potentials' searches over translations and the number of the wire's formula units, with the lowest forms relaxed in r²SCAN. The orientation and termination were chosen, and the interface was kept sharp."}, "in_the_perfect_crystal": [{"defect": "H as an interstitial", "searched": {"PET-MAD": {"starts": 19, "forms": 1, "paths": 26}, "r²SCAN": {"forms": 1, "paths": 1, "further_tops_looked_at": 5}}, "forms": [{"form": "A", "H": {"neighbours_A": {"Ru": [1.67, 1.67], "Al": [1.84, 1.84]}, "next_atom_beyond_those_A": 2.61, "Voronoi_volume_A3": 7.5, "Bader_charge_e": -0.55}, "over_the_lowest_form_eV": {"r²SCAN": 0.0}}], "main_hops": [{"hop": 1, "between_forms": ["A", "A"], "atoms_that_move_A": [["H", 2.98]], "H_at_the_top": {"neighbours_A": {"Ru": [1.68, 2.09, 2.1], "Al": [1.77, 1.77]}, "next_atom_beyond_those_A": 2.53, "Voronoi_volume_A3": 7.5, "Bader_charge_e": -0.6}, "top_over_its_two_ends_eV": {"r²SCAN": [0.2, 0.2]}, "top_over_the_lowest_form_eV": {"r²SCAN": 0.2}}], "lowest_route_in_any_direction": {"hops_in_a_repeat": 1, "repeat_A": 2.98, "highest_hop": 1, "migration_barrier_eV": {"r²SCAN": 0.2, "PBEsol": 0.19, "RPBE": 0.19}}}], "at_the_interface": [{"defect": "H as an interstitial", "searched": {"PET-MAD": {"starts": 224, "forms": 211, "paths": 861}, "r²SCAN": {"forms": 12, "paths": 8, "further_tops_looked_at": 25}}, "forms": [{"form": "A", "H": {"height_A": -0.47, "neighbours_A": {"Ru": [1.68, 1.69], "Al": [1.83]}, "next_atom_beyond_those_A": 2.15, "Voronoi_volume_A3": 7.9, "Bader_charge_e": -0.35}, "over_the_lowest_form_eV": {"r²SCAN": 0.0}}, {"form": "B", "H": {"height_A": -0.53, "neighbours_A": {"Ru": [1.68, 1.69]}, "next_atom_beyond_those_A": 1.95, "Voronoi_volume_A3": 7.7, "Bader_charge_e": -0.34}, "over_the_lowest_form_eV": {"r²SCAN": 0.08}}, {"form": "C", "H": {"height_A": -3.94, "neighbours_A": {"Ru": [1.67, 1.67], "Al": [1.86, 1.87]}, "next_atom_beyond_those_A": 2.53, "Voronoi_volume_A3": 7.6, "Bader_charge_e": -0.54}, "over_the_lowest_form_eV": {"r²SCAN": 0.24}}, {"form": "D", "H": {"height_A": -4.4, "neighbours_A": {"Ru": [1.67, 1.68], "Al": [1.85, 1.86]}, "next_atom_beyond_those_A": 2.55, "Voronoi_volume_A3": 7.6, "Bader_charge_e": -0.55}, "over_the_lowest_form_eV": {"r²SCAN": 0.25}}, {"form": "E", "H": {"height_A": -4.55, "neighbours_A": {"Ru": [1.67, 1.67], "Al": [1.83, 1.83]}, "next_atom_beyond_those_A": 2.64, "Voronoi_volume_A3": 7.5, "Bader_charge_e": -0.55}, "over_the_lowest_form_eV": {"r²SCAN": 0.27}}, {"form": "F", "H": {"height_A": -4.39, "neighbours_A": {"Ru": [1.66, 1.68], "Al": [1.85, 1.85]}, "next_atom_beyond_those_A": 2.57, "Voronoi_volume_A3": 7.5, "Bader_charge_e": -0.55}, "over_the_lowest_form_eV": {"r²SCAN": 0.27}}, {"form": "G", "H": {"height_A": -4.55, "neighbours_A": {"Ru": [1.67, 1.67], "Al": [1.82, 1.83]}, "next_atom_beyond_those_A": 2.64, "Voronoi_volume_A3": 7.5, "Bader_charge_e": -0.56}, "over_the_lowest_form_eV": {"r²SCAN": 0.27}}, {"form": "H", "H": {"height_A": -4.44, "neighbours_A": {"Ru": [1.66, 1.69], "Al": [1.84, 1.84]}, "next_atom_beyond_those_A": 2.61, "Voronoi_volume_A3": 7.5, "Bader_charge_e": -0.55}, "over_the_lowest_form_eV": {"r²SCAN": 0.27}}], "main_hops": [{"hop": 1, "between_forms": ["C", "E"], "atoms_that_move_A": [["H", 1.25]], "H_at_the_top": {"height_A": -4.18, "neighbours_A": {"Ru": [1.67, 2.1, 2.11], "Al": [1.77, 1.77]}, "next_atom_beyond_those_A": 2.57, "Voronoi_volume_A3": 7.6, "Bader_charge_e": -0.6}, "top_over_its_two_ends_eV": {"r²SCAN": [0.23, 0.2]}, "top_over_the_lowest_form_eV": {"r²SCAN": 0.47}}, {"hop": 2, "between_forms": ["D", "G"], "atoms_that_move_A": [["H", 1.82]], "H_at_the_top": {"height_A": -4.19, "neighbours_A": {"Ru": [1.67, 2.1, 2.1], "Al": [1.77, 1.77]}, "next_atom_beyond_those_A": 2.59, "Voronoi_volume_A3": 7.6, "Bader_charge_e": -0.6}, "top_over_its_two_ends_eV": {"r²SCAN": [0.21, 0.2]}, "top_over_the_lowest_form_eV": {"r²SCAN": 0.47}}, {"hop": 3, "between_forms": ["D", "H"], "atoms_that_move_A": [["H", 1.22]], "H_at_the_top": {"height_A": -4.59, "neighbours_A": {"Ru": [1.7, 2.09, 2.1], "Al": [1.77, 1.77]}, "next_atom_beyond_those_A": 2.51, "Voronoi_volume_A3": 7.6, "Bader_charge_e": -0.6}, "top_over_its_two_ends_eV": {"r²SCAN": [0.22, 0.2]}, "top_over_the_lowest_form_eV": {"r²SCAN": 0.47}}, {"hop": 4, "between_forms": ["C", "F"], "atoms_that_move_A": [["H", 1.83]], "H_at_the_top": {"height_A": -4.54, "neighbours_A": {"Ru": [1.68, 2.1, 2.11], "Al": [1.77, 1.77]}, "next_atom_beyond_those_A": 2.59, "Voronoi_volume_A3": 7.6, "Bader_charge_e": -0.6}, "top_over_its_two_ends_eV": {"r²SCAN": [0.26, 0.23]}, "top_over_the_lowest_form_eV": {"r²SCAN": 0.5}}], "lowest_route_along_[001]": {"hops_in_a_repeat": 8, "repeat_A": {"[001]": 2.98, "[1-10]": 8.44}, "highest_hop": 4, "migration_barrier_eV": {"r²SCAN": 0.5, "PBEsol": 0.44, "RPBE": 0.48}}, "lowest_route_along_[1-10]": {"hops_in_a_repeat": 8, "repeat_A": {"[001]": 2.98, "[1-10]": 8.44}, "highest_hop": 4, "migration_barrier_eV": {"r²SCAN": 0.5, "PBEsol": 0.44, "RPBE": 0.48}}}], "result": {"in the perfect crystal": {"migration_barrier_eV": {"r²SCAN": 0.2, "PBEsol": 0.19, "RPBE": 0.19}}, "along [001]": {"migration_barrier_eV": {"r²SCAN": 0.5, "PBEsol": 0.44, "RPBE": 0.48}}, "along [1-10]": {"migration_barrier_eV": {"r²SCAN": 0.5, "PBEsol": 0.44, "RPBE": 0.48}}, "segregation_energy_eV_negative_if_bound": {"r²SCAN": -0.26, "PBEsol": -0.24, "RPBE": -0.24}, "easiest_top_over_the_lowest_state_in_the_perfect_crystal_eV": {"r²SCAN": 0.24, "PBEsol": 0.2, "RPBE": 0.24}, "easiest_direction_less_the_perfect_crystal_eV": {"r²SCAN": 0.31, "PBEsol": 0.26, "RPBE": 0.29}, "agreement": "The methods agree on the sign. In r²SCAN, PBEsol and RPBE the migration barrier is higher along the interface. They span 0.05 eV, or 16% of the largest.", "with_the_segregation_energy_counted": {"about": "That difference plus the segregation energy is the change in the activation energy of the flux that this defect carries, while it's dilute and in equilibrium with the perfect crystal. A strongly bound one soon fills its sites, and then gains less. Another defect may carry more.", "easiest_direction_less_the_perfect_crystal_eV": {"r²SCAN": 0.04, "PBEsol": 0.02, "RPBE": 0.04}, "agreement": "In r²SCAN, PBEsol and RPBE the difference is within 0.05 eV of zero."}, "log10_rates": {"about": "The common logarithm of (kT/h) exp(−E/kT), per second, with that migration barrier as E. The prefactor is assumed, and entropies and correlation are left out, so it may be off by a few powers of ten. It's for a defect that is already there.", "at_100_C": {"easiest direction": {"r²SCAN": 6.1, "PBEsol": 6.9, "RPBE": 6.4, "spread": 0.8}, "perfect crystal": {"r²SCAN": 10.2, "PBEsol": 10.3, "RPBE": 10.3, "spread": 0.1}}, "at_400_C": {"easiest direction": {"r²SCAN": 9.4, "PBEsol": 9.9, "RPBE": 9.6, "spread": 0.5}, "perfect crystal": {"r²SCAN": 11.6, "PBEsol": 11.7, "RPBE": 11.7, "spread": 0.1}}}}, "structures": {"of": "H as an interstitial, at the interface, relaxed in r²SCAN", "cell_A": [[-2.9827, 8.4365, 0.0], [-17.8964, -4.2182, 0.0], [0.0428, -0.6317, 20.9972]], "interface_at_z_A": 10.5, "symbols": "Ru Al Ru Al Ru Al Ru Al Ru Al Ru Al Ru Al Ru Al Ru Al Ru Al Ru Al Ru Al Ru Al Ti Ti Ti Ti Ti Ti Ti Ti Ti Ti Ti Ti Ti Ti Ti Ti Ti Ti Ti Ti Ti N N N N N N N N N N N N N N N N N N N N N Ru Al Ru Al Ru Al Ru Al Ru Al Ru Al Ru Al Ru Al Ru Al Ru Al Ru Al Ru Al Ru Al Ru Al Ru Al Ru Al Ru Al Ru Al Ru Al Ru Al Ru Al Ru Al Ru Al Ru Al Ru Al Ru Al Ru Al Ru Al Ru Al Ru Al Ru Al Ru Al Ru Al Ru Al Ru Al Ru Al Ru Al Ru Al Ru Al Ru Al Ru Al Ru Al Ru Al Ru Al Ru Al Ru Al Ru Al Ru Al Ru Al Ru Al Ru Al Ru Al Ru Al Ru Al Ru Al Ru Al Ru Al Ru Al Ru Al Ru Al Ru Al Ru Al Ru Al Ru Al Ru Al N N N N N N N N N N N N N N N N N N N N N Ti Ti Ti Ti Ti Ti Ti Ti Ti Ti Ti Ti Ti Ti Ti Ti Ti Ti Ti Ti Ti N N N N N N N N N N N N N N N N N N N N N Ti Ti Ti Ti Ti Ti Ti Ti Ti Ti Ti Ti Ti Ti Ti Ti Ti Ti Ti Ti Ti N N N N N N N N N N N N N N N N N N N N N H", "lowest_form_A": [[2.6, -5.1, 20.08], [4.07, -2.96, 20.23], [2.6, -0.89, 20.22], [7.05, -7.25, 20.27], [5.61, -5.18, 19.99], [7.02, -2.95, 20.13], [5.53, -0.87, 20.19], [10.07, -7.24, 20.22], [8.58, -5.18, 19.93], [9.94, -2.94, 20.15], [8.48, -0.85, 20.08], [10.05, 1.24, 20.07], [11.48, -5.02, 20.03], [12.95, -2.95, 20.23], [11.48, -0.91, 20.07], [12.98, 1.25, 20.24], [14.46, -5.02, 19.99], [15.9, -2.94, 20.19], [14.42, -0.83, 20.17], [15.91, 1.29, 20.24], [17.39, -5.05, 20.1], [18.9, -2.94, 20.0], [17.35, -0.87, 20.23], [1.04, -3.0, 20.2], [17.5, 3.38, 20.18], [4.07, -7.22, 20.16], [9.65, 1.23, 17.33], [9.64, -6.64, 17.4], [6.63, -6.01, 17.51], [14.61, 2.84, 17.38], [14.6, -4.99, 17.34], [11.64, -4.39, 17.37], [8.69, -3.79, 17.4], [5.67, -3.2, 17.34], [4.65, -8.25, 17.39], [19.56, -3.42, 17.26], [16.62, -2.8, 17.28], [13.67, -2.16, 17.41], [10.69, -1.56, 17.45], [7.67, -1.01, 17.46], [4.68, -0.43, 17.42], [3.65, -5.4, 17.45], [18.61, -0.58, 17.48], [15.66, 0.02, 17.44], [12.64, 0.64, 17.35], [2.67, -2.58, 17.34], [17.58, 2.24, 17.33], [12.95, -5.62, 18.62], [10.05, -4.92, 18.53], [7.0, -4.25, 18.61], [17.94, -3.88, 18.43], [14.98, -3.34, 18.5], [12.02, -2.62, 18.53], [9.03, -2.16, 18.51], [5.99, -1.6, 18.4], [4.98, -6.58, 18.49], [2.0, -6.07, 18.4], [16.96, -1.17, 18.32], [13.97, -0.44, 18.32], [10.95, 0.21, 18.43], [7.99, 0.69, 18.52], [8.03, -7.13, 18.57], [3.89, -3.72, 18.49], [0.98, -3.05, 18.32], [15.96, 1.76, 18.38], [12.97, 2.33, 18.62], [3.01, -0.92, 18.32], [3.0, -8.7, 18.33], [2.5, -2.35, 1.2], [4.01, -0.24, 1.32], [5.46, -6.58, 1.22], [6.97, -4.48, 1.24], [5.51, -2.38, 1.18], [7.01, -0.24, 1.24], [8.49, -6.55, 1.23], [9.95, -4.46, 1.26], [8.46, -2.38, 1.16], [9.96, -0.25, 1.2], [8.49, 1.9, 1.18], [12.96, -4.46, 1.28], [11.43, -2.38, 1.21], [12.9, -0.24, 1.27], [11.42, 1.88, 1.15], [15.91, -4.45, 1.27], [14.42, -2.35, 1.22], [15.88, -0.23, 1.34], [14.4, 1.88, 1.25], [18.85, -4.46, 1.26], [17.42, -2.32, 1.18], [18.94, -0.23, 1.26], [17.4, 1.86, 1.21], [0.97, -0.25, 1.3], [2.46, -6.57, 1.16], [4.0, -4.47, 1.24], [2.49, -0.24, 3.36], [6.98, -6.57, 3.33], [5.47, -4.46, 3.33], [6.97, -2.36, 3.32], [5.5, -0.24, 3.35], [9.98, -6.57, 3.33], [8.46, -4.46, 3.34], [9.94, -2.36, 3.32], [8.47, -0.25, 3.32], [9.96, 1.87, 3.32], [11.45, -4.46, 3.36], [12.94, -2.35, 3.34], [11.42, -0.25, 3.33], [12.9, 1.86, 3.33], [14.42, -4.46, 3.35], [15.92, -2.34, 3.34], [14.4, -0.24, 3.38], [15.91, 1.87, 3.34], [17.39, -4.45, 3.35], [18.88, -2.35, 3.32], [17.41, -0.24, 3.37], [1.0, -2.34, 3.34], [17.38, 3.98, 3.35], [3.95, -6.57, 3.32], [2.49, -4.46, 3.35], [3.99, -2.35, 3.32], [5.47, -6.57, 5.41], [6.96, -4.46, 5.45], [5.47, -2.35, 5.44], [6.98, -0.24, 5.47], [8.47, -6.57, 5.43], [9.95, -4.46, 5.45], [8.44, -2.35, 5.43], [9.93, -0.25, 5.46], [11.45, -6.57, 5.44], [12.95, -4.46, 5.47], [11.45, -2.35, 5.42], [12.92, -0.24, 5.46], [11.43, 1.87, 5.45], [15.9, -4.46, 5.47], [14.43, -2.35, 5.47], [15.92, -0.23, 5.47], [14.41, 1.87, 5.44], [18.86, -4.46, 5.46], [17.39, -2.34, 5.48], [18.88, -0.23, 5.47], [17.4, 1.87, 5.45], [0.98, -0.24, 5.45], [2.45, -6.56, 5.43], [3.97, -4.46, 5.46], [2.49, -2.34, 5.45], [4.0, -0.24, 5.47], [5.45, -4.45, 7.58], [6.92, -2.35, 7.53], [5.49, -0.24, 7.62], [9.99, -6.56, 7.52], [8.46, -4.46, 7.58], [9.97, -2.36, 7.45], [8.44, -0.26, 7.62], [9.94, 1.86, 7.54], [11.46, -4.46, 7.55], [12.96, -2.35, 7.52], [11.44, -0.24, 7.58], [12.9, 1.86, 7.52], [14.44, -4.47, 7.65], [15.9, -2.34, 7.59], [14.43, -0.21, 7.59], [15.91, 1.87, 7.53], [17.37, -4.49, 7.61], [18.85, -2.35, 7.55], [17.39, -0.21, 7.64], [0.99, -2.33, 7.55], [20.34, -4.47, 7.56], [3.92, -6.56, 7.43], [2.45, -4.42, 7.61], [3.96, -2.33, 7.54], [2.49, -0.23, 7.57], [6.98, -6.56, 7.47], [5.4, -2.32, 9.71], [7.0, -0.29, 9.81], [8.44, -6.61, 9.6], [9.99, -4.5, 9.56], [8.56, -2.34, 9.57], [9.99, -0.27, 9.61], [11.46, -6.61, 9.71], [12.92, -4.47, 9.56], [11.49, -2.39, 9.63], [12.96, -0.28, 9.57], [11.45, 1.8, 9.81], [15.86, -4.47, 9.73], [14.43, -2.32, 9.73], [15.96, -0.29, 9.64], [14.43, 1.79, 9.77], [18.82, -4.42, 9.58], [17.43, -2.37, 9.72], [18.89, -0.27, 9.66], [17.32, 1.95, 9.86], [0.94, -0.21, 9.52], [2.5, -6.56, 9.6], [3.94, -4.45, 9.56], [2.39, -2.26, 9.8], [3.93, -0.21, 9.63], [5.34, -6.56, 9.52], [6.96, -4.37, 9.6], [8.04, -7.21, 11.5], [5.04, -6.54, 11.48], [2.03, -5.85, 11.38], [12.94, -5.56, 11.18], [9.97, -4.99, 11.41], [7.04, -4.39, 11.5], [4.14, -3.73, 11.31], [18.92, 1.02, 11.18], [17.93, -3.92, 11.28], [14.97, -3.44, 11.36], [11.95, -2.8, 11.47], [8.96, -2.06, 11.48], [6.03, -1.39, 11.4], [3.05, -0.87, 11.31], [20.88, -4.55, 11.24], [16.89, -1.07, 11.29], [13.9, -0.61, 11.27], [10.94, 0.11, 11.29], [7.99, 0.64, 11.38], [15.86, 1.69, 11.27], [12.97, 2.4, 11.18], [6.37, 0.18, 12.55], [6.37, -7.64, 12.44], [3.36, -7.02, 12.36], [11.32, 1.76, 12.45], [11.32, -6.08, 12.43], [8.36, -5.48, 12.45], [5.36, -4.87, 12.45], [2.36, -4.25, 12.45], [16.28, 3.4, 12.4], [16.27, -4.45, 12.47], [13.28, -3.87, 12.44], [10.27, -3.25, 12.35], [7.32, -2.64, 12.33], [4.38, -2.05, 12.36], [1.4, -1.44, 12.29], [18.25, -2.22, 12.34], [15.23, -1.67, 12.34], [12.25, -1.07, 12.38], [9.3, -0.43, 12.52], [17.23, 0.56, 12.39], [14.28, 1.16, 12.43], [9.67, -6.6, 13.76], [6.68, -6.02, 13.75], [3.69, -5.4, 13.69], [14.61, -5.01, 13.68], [11.64, -4.41, 13.72], [8.66, -3.8, 13.74], [5.68, -3.18, 13.7], [2.69, -2.56, 13.63], [19.57, -3.37, 13.64], [16.6, -2.78, 13.66], [13.62, -2.2, 13.68], [10.65, -1.59, 13.72], [7.68, -1.0, 13.75], [4.68, -0.39, 13.74], [4.66, -8.24, 13.67], [18.59, -0.56, 13.64], [15.6, 0.01, 13.64], [12.63, 0.62, 13.65], [9.66, 1.25, 13.7], [17.6, 2.24, 13.61], [14.61, 2.82, 13.64], [8.01, 0.72, 14.96], [8.0, -7.12, 14.99], [5.0, -6.52, 14.94], [12.94, 2.31, 14.89], [12.98, -5.54, 14.91], [10.02, -4.94, 14.93], [7.01, -4.35, 14.94], [4.01, -3.73, 14.9], [3.02, -8.76, 14.82], [17.91, -3.96, 14.84], [14.94, -3.34, 14.89], [11.97, -2.72, 14.93], [8.98, -2.12, 14.94], [6.02, -1.52, 14.94], [3.02, -0.93, 14.87], [2.0, -5.93, 14.87], [16.94, -1.11, 14.86], [13.95, -0.51, 14.87], [10.99, 0.11, 14.91], [1.02, -3.1, 14.86], [15.9, 1.71, 14.87], [11.32, -6.05, 16.16], [8.33, -5.47, 16.19], [5.34, -4.89, 16.17], [16.26, -4.48, 16.1], [13.29, -3.85, 16.15], [10.32, -3.24, 16.16], [7.34, -2.67, 16.15], [4.34, -2.06, 16.11], [3.34, -7.07, 16.06], [18.25, -2.24, 16.05], [15.28, -1.64, 16.08], [12.3, -1.03, 16.12], [9.33, -0.46, 16.14], [6.36, 0.14, 16.16], [6.35, -7.65, 16.13], [2.34, -4.28, 16.1], [17.26, 0.56, 16.06], [14.29, 1.18, 16.08], [11.32, 1.78, 16.11], [1.35, -1.43, 16.05], [19.24, -5.07, 16.05], [3.9, 2.3, 10.03]], "top_of_the_easiest_route_A": [[2.6, -5.1, 20.08], [4.07, -2.96, 20.23], [2.6, -0.89, 20.22], [7.05, -7.25, 20.27], [5.61, -5.18, 19.99], [7.02, -2.95, 20.13], [5.53, -0.87, 20.19], [10.07, -7.24, 20.22], [8.58, -5.18, 19.93], [9.94, -2.94, 20.15], [8.48, -0.85, 20.08], [10.05, 1.24, 20.07], [11.48, -5.02, 20.03], [12.95, -2.95, 20.23], [11.48, -0.91, 20.07], [12.98, 1.25, 20.24], [14.46, -5.02, 19.99], [15.9, -2.94, 20.19], [14.42, -0.83, 20.17], [15.91, 1.29, 20.24], [17.39, -5.05, 20.1], [18.9, -2.94, 20.0], [17.35, -0.87, 20.23], [1.04, -3.0, 20.2], [17.5, 3.38, 20.18], [4.07, -7.22, 20.16], [9.65, 1.23, 17.33], [9.64, -6.64, 17.4], [6.63, -6.01, 17.51], [14.61, 2.84, 17.38], [14.6, -4.99, 17.34], [11.64, -4.39, 17.37], [8.69, -3.79, 17.4], [5.67, -3.2, 17.34], [4.65, -8.25, 17.39], [19.56, -3.42, 17.26], [16.62, -2.8, 17.28], [13.67, -2.16, 17.41], [10.69, -1.56, 17.45], [7.67, -1.01, 17.46], [4.68, -0.43, 17.42], [3.65, -5.4, 17.45], [18.61, -0.58, 17.48], [15.66, 0.02, 17.44], [12.64, 0.64, 17.35], [2.67, -2.58, 17.34], [17.58, 2.24, 17.33], [12.95, -5.62, 18.62], [10.05, -4.92, 18.53], [7.0, -4.25, 18.61], [17.94, -3.88, 18.43], [14.98, -3.34, 18.5], [12.02, -2.62, 18.53], [9.03, -2.16, 18.51], [5.99, -1.6, 18.4], [4.98, -6.58, 18.49], [2.0, -6.07, 18.4], [16.96, -1.17, 18.32], [13.97, -0.44, 18.32], [10.95, 0.21, 18.43], [7.99, 0.69, 18.52], [8.03, -7.13, 18.57], [3.89, -3.72, 18.49], [0.98, -3.05, 18.32], [15.96, 1.76, 18.38], [12.97, 2.33, 18.62], [3.01, -0.92, 18.32], [3.0, -8.7, 18.33], [2.51, -2.36, 1.2], [4.02, -0.25, 1.32], [5.47, -6.58, 1.22], [6.97, -4.48, 1.24], [5.52, -2.39, 1.18], [7.01, -0.25, 1.24], [8.5, -6.55, 1.23], [9.95, -4.46, 1.26], [8.46, -2.38, 1.16], [9.96, -0.25, 1.2], [8.49, 1.89, 1.18], [12.95, -4.46, 1.26], [11.43, -2.38, 1.21], [12.9, -0.24, 1.28], [11.42, 1.88, 1.15], [15.92, -4.45, 1.27], [14.42, -2.35, 1.22], [15.89, -0.23, 1.35], [14.4, 1.88, 1.25], [18.84, -4.46, 1.26], [17.42, -2.33, 1.18], [18.95, -0.24, 1.27], [17.4, 1.86, 1.21], [1.0, -0.25, 1.29], [2.47, -6.58, 1.16], [4.0, -4.47, 1.25], [2.5, -0.25, 3.36], [6.98, -6.58, 3.34], [5.48, -4.47, 3.34], [6.98, -2.36, 3.32], [5.5, -0.25, 3.35], [9.98, -6.58, 3.33], [8.46, -4.47, 3.34], [9.94, -2.36, 3.33], [8.47, -0.25, 3.32], [9.95, 1.86, 3.32], [11.45, -4.46, 3.35], [12.94, -2.35, 3.34], [11.43, -0.25, 3.33], [12.9, 1.87, 3.34], [14.4, -4.46, 3.32], [15.92, -2.35, 3.34], [14.41, -0.24, 3.39], [15.93, 1.86, 3.35], [17.4, -4.46, 3.37], [18.9, -2.36, 3.33], [17.42, -0.26, 3.38], [1.02, -2.36, 3.34], [17.42, 3.97, 3.32], [3.97, -6.58, 3.32], [2.51, -4.47, 3.35], [4.0, -2.36, 3.33], [5.48, -6.58, 5.43], [6.97, -4.47, 5.46], [5.48, -2.36, 5.45], [6.98, -0.25, 5.47], [8.48, -6.58, 5.44], [9.96, -4.46, 5.45], [8.45, -2.36, 5.43], [9.93, -0.26, 5.46], [11.45, -6.58, 5.44], [12.94, -4.46, 5.46], [11.46, -2.34, 5.42], [12.93, -0.22, 5.46], [11.41, 1.85, 5.45], [15.72, -4.46, 5.43], [14.42, -2.33, 5.47], [15.93, -0.24, 5.48], [14.42, 1.93, 5.45], [19.08, -4.47, 5.41], [17.4, -2.41, 5.49], [18.9, -0.28, 5.48], [17.44, 1.84, 5.46], [1.02, -0.25, 5.46], [2.5, -6.56, 5.45], [3.99, -4.46, 5.47], [2.5, -2.36, 5.46], [4.02, -0.25, 5.47], [5.48, -4.47, 7.59], [6.93, -2.37, 7.54], [5.51, -0.25, 7.63], [10.0, -6.58, 7.54], [8.47, -4.46, 7.59], [9.98, -2.37, 7.45], [8.45, -0.28, 7.62], [9.95, 1.85, 7.54], [11.47, -4.47, 7.56], [12.96, -2.35, 7.53], [11.45, -0.24, 7.58], [12.89, 1.86, 7.52], [14.44, -4.48, 7.66], [15.9, -2.35, 7.6], [14.44, -0.21, 7.6], [15.94, 1.85, 7.54], [17.38, -4.51, 7.64], [18.88, -2.36, 7.56], [17.42, -0.24, 7.65], [1.02, -2.36, 7.56], [20.38, -4.5, 7.59], [3.97, -6.58, 7.49], [2.47, -4.44, 7.62], [3.98, -2.35, 7.55], [2.52, -0.25, 7.58], [7.0, -6.57, 7.49], [5.42, -2.35, 9.72], [7.01, -0.29, 9.79], [8.42, -6.61, 9.62], [10.0, -4.52, 9.56], [8.56, -2.36, 9.57], [10.0, -0.29, 9.61], [11.5, -6.62, 9.7], [12.92, -4.47, 9.57], [11.49, -2.4, 9.63], [12.96, -0.28, 9.57], [11.44, 1.79, 9.81], [15.85, -4.47, 9.74], [14.44, -2.32, 9.73], [15.98, -0.3, 9.64], [14.44, 1.79, 9.76], [18.86, -4.43, 9.61], [17.44, -2.4, 9.72], [18.91, -0.3, 9.68], [17.35, 1.93, 9.86], [0.99, -0.21, 9.54], [2.5, -6.6, 9.62], [3.96, -4.5, 9.57], [2.42, -2.28, 9.82], [3.96, -0.23, 9.64], [5.43, -6.57, 9.59], [6.98, -4.45, 9.6], [8.01, -7.18, 11.47], [5.0, -6.53, 11.48], [2.02, -5.84, 11.39], [12.94, -5.56, 11.18], [9.95, -4.99, 11.41], [7.03, -4.4, 11.48], [4.12, -3.72, 11.3], [18.91, 1.02, 11.18], [17.93, -3.92, 11.29], [14.96, -3.44, 11.37], [11.95, -2.8, 11.48], [8.96, -2.06, 11.47], [6.02, -1.38, 11.4], [3.04, -0.87, 11.31], [20.87, -4.53, 11.23], [16.88, -1.08, 11.29], [13.9, -0.61, 11.27], [10.93, 0.11, 11.29], [7.98, 0.65, 11.37], [15.87, 1.69, 11.27], [12.97, 2.4, 11.18], [6.36, 0.19, 12.53], [6.35, -7.63, 12.4], [3.34, -7.01, 12.39], [11.31, 1.76, 12.46], [11.31, -6.07, 12.42], [8.34, -5.47, 12.47], [5.35, -4.86, 12.46], [2.34, -4.24, 12.46], [16.27, 3.41, 12.41], [16.26, -4.45, 12.47], [13.27, -3.87, 12.45], [10.26, -3.25, 12.35], [7.31, -2.64, 12.31], [4.37, -2.04, 12.35], [1.38, -1.44, 12.29], [18.24, -2.21, 12.34], [15.22, -1.67, 12.35], [12.25, -1.07, 12.38], [9.29, -0.43, 12.52], [17.23, 0.56, 12.4], [14.28, 1.16, 12.42], [9.66, -6.6, 13.75], [6.67, -6.02, 13.74], [3.68, -5.39, 13.69], [14.6, -5.01, 13.69], [11.63, -4.41, 13.72], [8.66, -3.79, 13.74], [5.68, -3.17, 13.7], [2.68, -2.55, 13.63], [19.56, -3.37, 13.64], [16.59, -2.77, 13.66], [13.62, -2.19, 13.68], [10.64, -1.59, 13.72], [7.67, -0.99, 13.74], [4.68, -0.38, 13.74], [4.66, -8.23, 13.67], [18.58, -0.56, 13.65], [15.6, 0.01, 13.64], [12.63, 0.62, 13.65], [9.65, 1.25, 13.7], [17.59, 2.24, 13.61], [14.6, 2.82, 13.64], [8.01, 0.73, 14.96], [7.99, -7.12, 14.98], [5.0, -6.52, 14.93], [12.94, 2.31, 14.89], [12.98, -5.54, 14.91], [10.02, -4.94, 14.93], [7.0, -4.35, 14.94], [4.01, -3.72, 14.9], [3.01, -8.76, 14.82], [17.91, -3.95, 14.84], [14.93, -3.34, 14.89], [11.96, -2.72, 14.93], [8.98, -2.12, 14.94], [6.02, -1.52, 14.93], [3.02, -0.92, 14.86], [2.0, -5.93, 14.87], [16.94, -1.11, 14.86], [13.95, -0.51, 14.87], [10.98, 0.11, 14.91], [1.01, -3.1, 14.86], [15.9, 1.71, 14.87], [11.31, -6.05, 16.16], [8.32, -5.47, 16.19], [5.33, -4.89, 16.17], [16.26, -4.48, 16.1], [13.29, -3.85, 16.15], [10.32, -3.24, 16.16], [7.33, -2.67, 16.15], [4.34, -2.05, 16.1], [3.34, -7.07, 16.06], [18.25, -2.24, 16.05], [15.27, -1.64, 16.08], [12.3, -1.03, 16.12], [9.32, -0.46, 16.14], [6.35, 0.14, 16.16], [6.34, -7.65, 16.13], [2.34, -4.28, 16.1], [17.26, 0.56, 16.06], [14.28, 1.18, 16.08], [11.31, 1.78, 16.11], [1.35, -1.42, 16.05], [19.24, -5.07, 16.05], [14.42, 3.97, 5.96]]}, "run_times": ["search for forms and paths on the learned potential PET-MAD (304 atoms): 21,979 s on 16 vCPUs (AMD EPYC).", "r²SCAN relaxations of forms, paths and saddles in the DFT code, 14 runs (304 atoms): 38 to 113 s each on one H100.", "force constants on the learned potential PET-MAD, from which DFT's optimiser starts, 8 runs (304 atoms): 193 to 445 s each on 8 vCPUs (AMD EPYC, Intel Xeon).", "search for forms and paths on the learned potential PET-MAD, 12 runs (129 to 304 atoms): 3 to 1,582 s each on 8 vCPUs (AMD EPYC, Intel Xeon).", "r²SCAN single point, with a search for lower electronic states, in the DFT code, 15 runs (129 to 304 atoms): 40 to 88 s each on one H100.", "PBEsol stresses of the perfect crystal, for its lattice, in the DFT code (2 atoms): 5 s on 16 vCPUs (AMD EPYC).", "PBEsol single point, with a search for lower electronic states, in the DFT code, 5 runs (129 to 304 atoms): 24 to 37 s each on one H100.", "RPBE stresses of the perfect crystal, for its lattice, in the DFT code (2 atoms): 5 s on 16 vCPUs (AMD EPYC).", "RPBE single point, with a search for lower electronic states, in the DFT code, 5 runs (129 to 304 atoms): 21 to 42 s each on one H100.", "PBEsol single point, with a search for lower electronic states, in the DFT code, 2 runs (128 to 303 atoms): 22 to 40 s each on one H200.", "RPBE single point, with a search for lower electronic states, in the DFT code, 2 runs (128 to 303 atoms): 21 to 39 s each on one H200.", "r²SCAN relaxations of forms, paths and saddles in the DFT code, 4 runs (129 atoms): 81 to 1,542 s each on 8 vCPUs (AMD EPYC, Intel Xeon).", "r²SCAN single point, with a search for lower electronic states, in the DFT code (128 atoms): 307 s on 16 vCPUs (AMD EPYC)."]}